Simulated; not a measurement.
{"formula": "NaMg2RuH7", "space_group": "P6_3/mmc", "property": "Bader charges", "method": {"name": "r²SCAN, with Bader's analysis of the density", "program": "our DFT code", "known_error": "In our tests on over 100 crystals, our DFT code's and VASP's mean charges of an element differed by 0.01 e in the median, and by about 0.3 e at most, in perchlorates, where our DFT code's match a calculation with all the electrons."}, "notes": ["Sites are numbered by element in the order of the structure's list, and are given only where an element's atoms differ by 0.05 e or more.", "A Bader charge is not an oxidation state: in a salt it's usually smaller, and in an alloy it also counts how the atoms share the space.", "Our own script averages the atoms' charges, and gives any maximum of the density on a bond between two like atoms of a non-metal or metalloid to those atoms.", "The remaining notes are on the crystal's structure and ground state.", "The gap in r²SCAN is typically 20 to 30% too narrow, by our tests."], "structure": {"cell": {"a": 4.643, "c": 11.606}, "sites": [["Na", "2b", 0, 0, 0.25], ["Mg", "4f", "1/3", "2/3", 0.0744], ["Ru", "2a", 0, 0, 0], ["H", "2c", "1/3", "2/3", 0.25], ["H", "12k", 0.1684, 0.3368, 0.5855]], "relaxed_in": "r²SCAN", "starting_structure": "a guess, made by putting other elements into another crystal's structure, and relaxing or resizing it with learned potentials"}, "values": {"mean_charges_e": {"Na": 0.85, "Mg": 1.69, "Ru": -0.32, "H": -0.56}, "charges_of_unlike_sites_e": {"H1": -0.85, "H2": -0.51}, "mean_basin_volumes_Å3": {"Na": 9.3, "Mg": 5.9, "Ru": 17.9, "H": 9.8}}, "ground_state": {"method": "r²SCAN", "program": "our DFT code", "energy_above_hull_meV_per_atom": 4, "magnetic_order": "none"}, "run_times": {"this_property": ["Our DFT code, r²SCAN single point with Bader charges (22 atoms, 256 k-points): 25 s on 4 vCPUs (Intel Xeon)."]}}